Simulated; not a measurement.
{"material": "Pnma Ni₂Ge(100) on C2/c BiVO₄(010)", "family": "metals on semiconductors and insulators", "design": {"substrate": "BiVO4", "film": "Ni2Ge", "fit": 1}, "method": "One abrupt interface between two stoichiometric slabs in vacuum, at 0 K, with the film strained to the substrate. Indices are on the axes of each space group's standard setting. Each crystal was relaxed beforehand in r²SCAN+rVV10 in VASP. The learned potential PET-MAD ranked its faces and endings, and with D3 chose the arrangement, and but for magnetic metals and some other magnets set the film's thinning and inner displacements and each slab's far face, which DFT holds as they are. r²SCAN+rVV10 in our DFT code (PAW, 480 eV, dipole correction) relaxed up to 6 Å on each side of the interface, and the same atoms of each slab alone, for up to three pairs of endings. The values are those of the pair with the highest work of separation less the cost of its two cuts, which is the potential's less what the bare slabs gain in DFT. Band edges are those of the unstrained bulk crystals in HSE06, plus any spin–orbit shift, lined up by the atoms' potentials in each slab's middle, and followed to the interface along any field there. The spin–orbit shifts of BiVO₄ are HSE06's own, on that build. They're how far the whole zone's edges move, against the mean potential, when the coupling is turned on.", "check_against_measurements": {"summary": "The barriers were compared with published measurements on 249 pairs, whatever face was measured and with a pair's two barriers related by its measured gap, and were 0.45 eV off for electrons and 0.53 for holes (root mean square), with the largest misses on wide gaps. Their differences between two substrates under one metal beat predicting none, though for electrons only narrowly without the gaps of over 5 eV, but those between two metals on one substrate didn't: they were 0.44 eV off against 0.38, though 70% of those measured at 0.2 eV or more had the right sign. The works were compared with those of 62 pairs, mostly from liquid drops on ceramics or glass and then raised by 28% (the median by which the solid metals' calculated surface energies exceed their liquids' measured surface tensions), and were 0.76 J/m² too high on average, most of all on nitrides, SiC and diamond, and their differences were worse than predicting none (1.04 against 0.54 J/m²). The dipole is unchecked. Where two metals' barriers were calculated to differ by 0.65 eV or more, the measured difference was typically a third of that, so a ranking of metals is the calculation's, and may not hold in real contacts. The 25 electron barriers that were calculated at 0.6 eV or less, with 1.5 eV or more for holes, were 0.5 eV too low on average. About a fifth of the library was added after this comparison: most of its magnets, ordered alloys and semimetals, every crystal of over 24 atoms, and those with Pr, Nd or a noble gas. Eleven electron barriers with those metals, seven of them Cr's, were then 0.77 eV off, or 0.43 without Cr on BN, which was 2.2 eV too low. Three more were stopped unfinished.", "properties": {"electron barrier": {"bar": "missed, with an error in a change of substrate of 0.63 eV, against a bar of 0.40 and 1.31 for predicting no change", "least_change_taken_as_resolved": "0.65 eV"}, "hole barrier": {"bar": "missed, with an error in a change of substrate of 0.80 eV, against a bar of 0.40 and 1.71 for predicting no change", "least_change_taken_as_resolved": "0.8 eV"}}, "failed": {"a barrier's change between two metals on one substrate": "an error of 0.44 eV, against a bar of 0.40 and 0.38 for predicting no change", "work of separation": "an error in a change of 1.04 J/m², against a bar of 0.45 and 0.54 for predicting no change"}}, "known_limit": "Against measurements of liquid metals on crystals with a gap, this method's works of separation did worse than predicting no change. They are those of ideal, clean faces, and can be many times the measured ones, above all on diamond, SiC and nitrides. Our DFT code often warns that a k-mesh, which is shifted off Γ, lacks the crystal's symmetry. For 107 bulk crystals with that warning, the HSE06 gaps were within 0.1 eV of VASP's. Its effect on the slabs is untested.", "warnings": ["Nothing tests how far the two crystals would react in time, or whether this interface could be grown. Other faces, endings or oxygen contents can give very different values."], "caution": "Some of these results are doubtful; see the notes after them.", "substrate": {"formula": "BiVO4", "space_group": "C2/c", "lattice_lengths_A": [7.231, 11.564, 5.11], "face": "(010)", "cells_in_the_ending": 1, "outer_planes_before_relaxing": "O₂, BiV at 0.9 Å, O₂ at 1.8 Å, O₂ at 2.9 Å", "on_the_relaxed_bare_face": "each element's outermost atom lies at a depth of 0.0 Å for O, 1.0 Å for V and 1.0 Å for Bi", "hse06_gap_eV": 3.01, "r2scan_rvv10_gap_without_spin_orbit_coupling_eV": 2.34, "spin_orbit_coupling_included": true, "bare_ionisation_energy_eV": 7.89, "bare_electron_affinity_eV": 4.88}, "film": {"formula": "Ni2Ge", "space_group": "Pnma", "lattice_lengths_A": [5.055, 3.787, 7.165], "face": "(100)", "cells_in_the_ending": 1, "outer_planes_before_relaxing": "Ni, NiGe at 0.7 Å, NiGe at 1.3 Å, Ni at 2.1 Å", "on_the_relaxed_bare_face": "each element's outermost atom lies at a depth of 0.0 Å for Ni and 0.0 Å for Ge", "note": "The lattice lengths are the unstrained crystal's, and the bare levels the strained film's.", "bare_work_function_eV": 4.87}, "fit": "2 cells of Ni₂Ge(100) on 2 of BiVO₄(010), with [001] along [100], in 52.3 Å² and 156 atoms; the film is strained by +0.9% and −4.5% in the plane and +3.4% along its normal", "values": {"electron_barrier_eV": 0.23, "hole_barrier_eV": 2.78, "work_of_separation_J_per_m2": 1.1, "shortest_distance_across_A": 1.88, "interface_dipole_eV": -0.24}, "standard_errors": {"electron_barrier_eV": 0.2, "hole_barrier_eV": 0.2, "interface_dipole_eV": 0.2}, "definitions": {"electron_barrier_eV": "The substrate's conduction edge less the Fermi level.", "hole_barrier_eV": "The Fermi level less the substrate's valence edge.", "work_of_separation_J_per_m2": "The energy to part the interface into two relaxed slabs, with the film still strained.", "shortest_distance_across_A": "The shortest distance between an atom of the substrate and one of the film.", "interface_dipole_eV": "How far joining raises the film's levels against the substrate's, from where a common vacuum level puts them.", "standard_errors": "Rough allowances for tied endings, a field in a slab, charge in r²SCAN's bands or a semimetal's gap on the k-mesh. They aren't statistical, and leave out the method's own error."}, "search": ["the learned potential PET-MAD, with D3's dispersion, relaxed 32 placings of 2 pairs of endings, and has a work of separation of 1.26 J/m² for this one", "BiVO₄ ends, before relaxing and in one cell of its face, in O₂, BiV at 0.9 Å, O₂ at 1.8 Å, O₂ at 2.9 Å", "Ni₂Ge ends, before relaxing and in one cell of its face, in Ni, NiGe at 0.7 Å, NiGe at 1.3 Å, Ni at 2.1 Å"], "other_endings": ["in the same DFT with BiVO₄ ending in another arrangement of the same planes, which ranks 0.01 J/m² behind: electron barrier 0.24 eV, hole barrier 2.77 eV, dipole −0.26 eV and work of separation 1.11 J/m², with a bare ionisation energy of 7.90 eV for BiVO₄ and Ni–O nearest across (its joined cell's furthest atom, of O, moved 0.29 Å; less sure, for charge in r²SCAN's own bands)", "another pair of endings ties with the first, in this ranking or in the potential's alone, so its values could have come first"], "bonding": "shortest distance across 1.88 Å (Ni–O, the film's atom first); contacts within 1.17 times their covalent radii and 0.7 Å of both atoms' shortest: Ni–O 7.6 per nm² at 1.88–1.96 Å", "structure": {"cell_A": [[-5.109, 5.118, 0.0], [-5.112, -5.118, 0.0], [0.0, 0.0, 50.4]], "symbols": "O O Bi V O O O O V Bi O O O O Bi V O O O O V Bi O O O O Bi V O O O O V Bi O O O O Bi V O O O O V Bi O O O O Bi V O O O O V Bi O O O O Bi V O O O O V Bi O O O O Bi V O O O O V Bi O O O O Bi V O O O O V Bi O O Ni Ni Ge Ge Ni Ni Ni Ni Ge Ge Ni Ni Ni Ni Ge Ge Ni Ni Ni Ni Ge Ge Ni Ni Ni Ni Ge Ge Ni Ni Ni Ni Ge Ge Ni Ni Ni Ni Ge Ge Ni Ni Ni Ni Ge Ge Ni Ni Ni Ni Ge Ge Ni Ni Ni Ni Ge Ge Ni Ni", "substrate_atoms": 96, "positions_from_the_learned_potential_A": [[-3.09, 1.14, 7.33], [-4.59, 3.98, 7.34], [-6.38, -2.56, 8.31], [-3.83, 0.0, 8.27], [-5.15, 0.83, 9.18], [-7.62, -0.83, 9.16], [-2.53, 1.8, 10.12], [-5.13, 3.32, 10.11], [-3.83, 2.56, 11.01], [-6.39, -0.0, 11.02], [-4.52, 1.33, 11.96], [-8.26, -1.32, 11.95], [-5.68, -1.29, 13.06], [-1.99, 1.29, 13.06], [-3.83, 0.0, 13.98], [-6.39, -2.56, 13.98], [-7.67, -1.84, 14.9], [-5.11, -3.28, 14.9], [-5.11, -0.72, 15.94], [-2.55, 0.72, 15.94], [-6.39, -0.0, 16.86], [-3.83, 2.56, 16.86], [-7.1, -1.27, 17.78], [-5.68, -3.85, 17.78], [-3.12, 1.27, 18.84], [-4.54, 3.85, 18.84], [-6.39, -2.56, 19.76], [-3.83, 0.0, 19.77], [-5.11, 0.72, 20.68], [-7.67, -0.72, 20.68], [-2.55, 1.84, 21.72], [-5.11, 3.28, 21.72], [-3.83, 2.56, 22.64], [-6.39, -0.0, 22.64], [-4.55, 1.29, 23.56], [-8.23, -1.29, 23.56], [-5.7, -1.34, 24.68], [-1.99, 1.32, 24.67], [-3.84, 0.0, 25.49], [-6.4, -2.57, 25.61], [-7.67, -1.77, 26.53], [-5.09, -3.34, 26.5], [-5.07, -0.84, 27.47], [-2.6, 0.85, 27.37], [-6.34, -0.02, 28.38], [-3.8, 2.57, 28.28], [-7.09, -1.17, 29.38], [-5.77, -3.87, 29.24], [-8.2, 1.14, 7.33], [-4.6, -1.14, 7.34], [-6.38, 2.56, 8.31], [-8.95, 0.0, 8.27], [-5.15, -4.29, 9.18], [-2.51, -0.83, 9.16], [-7.64, 1.8, 10.12], [-5.13, -1.8, 10.11], [-3.83, -2.56, 11.01], [-1.28, -0.0, 11.02], [-4.52, -3.79, 11.96], [-3.15, -1.32, 11.95], [-5.67, 3.83, 13.06], [-7.1, 1.29, 13.06], [-8.94, 0.0, 13.98], [-6.39, 2.56, 13.98], [-2.56, -1.84, 14.9], [-5.11, 1.84, 14.9], [-5.11, 4.39, 15.94], [-7.66, 0.72, 15.94], [-1.28, -0.0, 16.86], [-3.83, -2.56, 16.86], [-1.99, -1.27, 17.78], [-5.67, 1.27, 17.78], [-8.23, 1.27, 18.84], [-4.55, -1.27, 18.84], [-6.39, 2.56, 19.76], [-8.94, 0.0, 19.77], [-5.11, -4.39, 20.68], [-2.56, -0.72, 20.68], [-7.67, 1.84, 21.72], [-5.11, -1.84, 21.72], [-3.83, -2.56, 22.64], [-1.28, -0.0, 22.64], [-4.55, -3.83, 23.56], [-3.12, -1.29, 23.56], [-5.68, 3.81, 24.7], [-7.08, 1.32, 24.7], [-8.93, 0.01, 25.49], [-6.38, 2.56, 25.63], [-2.55, -1.77, 26.54], [-5.09, 1.8, 26.54], [-5.07, 4.32, 27.52], [-7.62, 0.82, 27.53], [-1.32, 0.03, 28.27], [-3.84, -2.56, 28.29], [-2.16, -1.05, 29.28], [-5.5, 1.07, 29.39], [-4.18, 2.97, 43.07], [-0.93, -0.29, 42.34], [-2.57, 1.35, 42.58], [-6.38, 2.6, 42.56], [-4.78, 1.01, 41.76], [-3.08, -0.7, 41.2], [-4.66, 3.44, 40.66], [-2.86, 1.64, 40.14], [-1.2, -0.03, 39.93], [-5.07, 1.29, 39.48], [-6.71, 2.94, 39.18], [-3.42, -0.36, 38.63], [-4.31, 3.09, 38.08], [-1.02, -0.21, 37.54], [-2.66, 1.44, 37.27], [-6.49, 2.72, 36.88], [-4.85, 1.07, 36.61], [-3.04, -0.75, 36.06], [-4.65, 3.44, 35.51], [-2.86, 1.64, 34.94], [-1.21, 0.0, 34.75], [-5.02, 1.25, 34.23], [-6.69, 2.91, 34.1], [-3.4, -0.38, 33.43], [-4.21, 2.99, 32.87], [-0.92, -0.29, 32.49], [-2.58, 1.34, 31.83], [-6.39, 2.63, 31.77], [-4.81, 1.02, 31.25], [-2.89, -0.88, 31.04], [-6.74, 0.41, 43.07], [-3.49, -2.85, 42.34], [-5.13, -1.2, 42.58], [-8.93, 0.05, 42.56], [-7.34, -1.55, 41.76], [-5.63, -3.26, 41.2], [-7.22, 0.88, 40.66], [-5.42, -0.92, 40.14], [-3.75, -2.59, 39.93], [-7.63, -1.26, 39.48], [-9.27, 0.38, 39.18], [-5.97, -2.92, 38.63], [-6.87, 0.53, 38.08], [-3.57, -2.77, 37.54], [-5.21, -1.12, 37.27], [-9.05, 0.16, 36.88], [-7.41, -1.49, 36.61], [-5.6, -3.3, 36.07], [-7.22, 0.88, 35.51], [-5.42, -0.91, 34.94], [-3.79, -2.57, 34.73], [-7.58, -1.32, 34.23], [-9.23, 0.34, 34.06], [-5.95, -2.95, 33.44], [-6.77, 0.44, 32.9], [-3.47, -2.88, 32.47], [-5.09, -1.22, 31.85], [-8.96, 0.06, 31.69], [-7.33, -1.55, 31.29], [-5.47, -3.43, 31.05]], "relaxed_positions_A": [[-3.09, 1.14, 7.33], [-4.59, 3.98, 7.34], [-6.38, -2.56, 8.31], [-3.83, 0.0, 8.27], [-5.15, 0.83, 9.18], [-7.62, -0.83, 9.16], [-2.53, 1.8, 10.12], [-5.13, 3.32, 10.11], [-3.83, 2.56, 11.01], [-6.39, -0.0, 11.02], [-4.52, 1.33, 11.96], [-8.26, -1.32, 11.95], [-5.68, -1.29, 13.06], [-1.99, 1.29, 13.06], [-3.83, 0.0, 13.98], [-6.39, -2.56, 13.98], [-7.67, -1.84, 14.9], [-5.11, -3.28, 14.9], [-5.11, -0.72, 15.94], [-2.55, 0.72, 15.94], [-6.39, 0.0, 16.86], [-3.83, 2.56, 16.86], [-7.1, -1.27, 17.78], [-5.68, -3.85, 17.78], [-3.12, 1.27, 18.84], [-4.54, 3.85, 18.84], [-6.39, -2.56, 19.76], [-3.83, 0.0, 19.77], [-5.11, 0.72, 20.68], [-7.67, -0.72, 20.68], [-2.55, 1.84, 21.72], [-5.11, 3.28, 21.72], [-3.83, 2.56, 22.64], [-6.39, 0.0, 22.64], [-4.55, 1.29, 23.56], [-8.23, -1.29, 23.56], [-5.7, -1.34, 24.66], [-2.0, 1.32, 24.65], [-3.85, 0.0, 25.55], [-6.41, -2.57, 25.6], [-7.67, -1.75, 26.53], [-5.13, -3.34, 26.51], [-5.06, -0.83, 27.48], [-2.64, 0.88, 27.36], [-6.37, -0.01, 28.35], [-3.82, 2.57, 28.32], [-7.11, -1.17, 29.36], [-5.76, -3.85, 29.23], [-8.2, 1.14, 7.33], [-4.6, -1.14, 7.34], [-6.38, 2.56, 8.31], [-8.95, 0.0, 8.27], [-5.15, -4.29, 9.18], [-2.51, -0.83, 9.16], [-7.64, 1.8, 10.12], [-5.13, -1.8, 10.11], [-3.83, -2.56, 11.01], [-1.28, -0.0, 11.02], [-4.52, -3.79, 11.96], [-3.15, -1.32, 11.95], [-5.67, 3.83, 13.06], [-7.1, 1.29, 13.06], [-8.94, 0.0, 13.98], [-6.39, 2.56, 13.98], [-2.56, -1.84, 14.9], [-5.11, 1.84, 14.9], [-5.11, 4.39, 15.94], [-7.66, 0.72, 15.94], [-1.28, 0.0, 16.86], [-3.83, -2.56, 16.86], [-1.99, -1.27, 17.78], [-5.67, 1.27, 17.78], [-8.23, 1.27, 18.84], [-4.55, -1.27, 18.84], [-6.39, 2.56, 19.76], [-8.94, 0.0, 19.77], [-5.11, -4.39, 20.68], [-2.56, -0.72, 20.68], [-7.67, 1.84, 21.72], [-5.11, -1.84, 21.72], [-3.83, -2.56, 22.64], [-1.28, 0.0, 22.64], [-4.55, -3.83, 23.56], [-3.12, -1.29, 23.56], [-5.67, 3.81, 24.67], [-7.08, 1.33, 24.68], [-8.93, 0.02, 25.57], [-6.38, 2.58, 25.61], [-2.54, -1.75, 26.53], [-5.11, 1.8, 26.54], [-5.05, 4.32, 27.5], [-7.69, 0.83, 27.52], [-1.31, 0.06, 28.23], [-3.86, -2.53, 28.37], [-2.14, -1.0, 29.27], [-5.56, 1.09, 29.37], [-4.12, 2.91, 43.08], [-0.87, -0.35, 42.35], [-2.51, 1.3, 42.6], [-6.32, 2.55, 42.58], [-4.72, 0.95, 41.77], [-3.02, -0.76, 41.22], [-4.6, 3.38, 40.67], [-2.8, 1.58, 40.16], [-1.13, -0.09, 39.95], [-5.01, 1.24, 39.49], [-6.65, 2.88, 39.19], [-3.35, -0.42, 38.64], [-4.25, 3.03, 38.1], [-0.96, -0.27, 37.56], [-2.6, 1.38, 37.28], [-6.43, 2.66, 36.9], [-4.79, 1.01, 36.62], [-2.96, -0.82, 36.06], [-4.63, 3.42, 35.5], [-2.83, 1.61, 34.97], [-1.19, -0.02, 34.72], [-4.98, 1.22, 34.25], [-6.65, 2.87, 34.1], [-3.38, -0.4, 33.45], [-4.18, 2.96, 32.87], [-0.91, -0.31, 32.47], [-2.55, 1.3, 31.8], [-6.4, 2.63, 31.76], [-4.79, 1.07, 31.17], [-2.9, -0.93, 31.02], [-6.68, 0.35, 43.08], [-3.43, -2.91, 42.35], [-5.06, -1.26, 42.6], [-8.87, -0.01, 42.58], [-7.28, -1.61, 41.77], [-5.57, -3.32, 41.22], [-7.15, 0.83, 40.67], [-5.35, -0.98, 40.16], [-3.69, -2.65, 39.95], [-7.57, -1.32, 39.49], [-9.21, 0.32, 39.19], [-5.91, -2.98, 38.64], [-6.8, 0.47, 38.1], [-3.51, -2.83, 37.56], [-5.15, -1.18, 37.28], [-8.98, 0.1, 36.9], [-7.34, -1.55, 36.62], [-5.52, -3.37, 36.06], [-7.2, 0.86, 35.5], [-5.39, -0.94, 34.97], [-3.76, -2.59, 34.71], [-7.55, -1.35, 34.24], [-9.19, 0.31, 34.05], [-5.94, -2.95, 33.45], [-6.72, 0.39, 32.89], [-3.46, -2.89, 32.46], [-5.1, -1.19, 31.82], [-8.95, 0.07, 31.66], [-7.37, -1.56, 31.23], [-5.42, -3.4, 31.03]], "largest_force_eV_per_A": 0.048}, "notes_on_the_results": {"warnings": ["The Fermi level has reached r²SCAN's own conduction band, whose carriers hold it back, so the barriers are less sure. The edges are read just behind the relaxed atoms.", "The comparison with measurements had no search of the whole zone, and took every spin–orbit shift from r²SCAN, so it doesn't test how the edges of BiVO₄ are found here."]}, "run_times": ["structure search with the learned potential PET-MAD and D3 (156 atoms): 363 s on 16 vCPUs (AMD EPYC).", "r²SCAN+rVV10 potentials and edges of a bulk crystal in our DFT code (12 atoms): 7 s on 16 vCPUs (AMD EPYC).", "HSE06 band edges of a bulk crystal in our DFT code (12 atoms): 14 s on 16 vCPUs (AMD EPYC).", "r²SCAN+rVV10 relaxation of a slab in our DFT code, 5 runs (60 to 156 atoms): 60 to 753 s each on 16 vCPUs (Intel Xeon).", "r²SCAN+rVV10 single point of a slab in our DFT code, 2 runs (156 atoms): 900 to 1,007 s each on 60 vCPUs (Intel Xeon).", "r²SCAN+rVV10 single point of a slab in our DFT code, 3 runs (60 to 96 atoms): 203 to 406 s each on 16 vCPUs (Intel Xeon).", "HSE06 band edges of BiVO₄, at listed points and over the zone, in our DFT code (12 atoms): 19 s on 16 vCPUs (AMD EPYC).", "HSE06 band edges of BiVO₄ over the zone, without and with spin–orbit coupling, each started from r²SCAN, in our DFT code (12 atoms): 292 s on 16 vCPUs (Intel Xeon)."]}